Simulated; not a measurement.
{"series": "Adsorption of the metal carbonyls on TiN(111), with a full layer of NH in the places of the next N", "what_changes": "the metal", "about": "These values are gathered from the members' own records, and the series may have further members that aren't given here. A pair of members is compared in the methods that have both. The methods disagree on it if two put it in opposite orders, each by more than any stated margin, and it's otherwise too close to tell if one is within that margin. Signs are counted likewise. A percentage is null where the mean size is within the margin. Agreement between methods doesn't show that they're right.", "quantities": [{"quantity": "adsorption energy, in eV", "methods_and_checks": ["Plane-wave PAW DFT, with one adsorbate in a periodic slab's cell. A learned potential proposed the poses, r²SCAN+rVV10 relaxed the best, and the other functionals took its lowest structure, which they relaxed again on metals and left as it was elsewhere, so another form may be lower in them. Each value is for the lowest structure found in which the adsorbate stays whole, counted from the clean slab and the free adsorbate, and is negative for binding. A member that reacted in every start, or in effect in its lowest structure, is missing. Reactions weren't searched for and no barrier was calculated, so a member with no remark on a lower product may be only metastable too. Members can also differ in their cell, as each one's coverage shows, and unlike surfaces in their slab's thickness and in how fully they're ended."], "members": [{"member": "Cr(CO)6", "note": "1.1 per nm²; no bond to the surface; its class is unchecked against measurements", "r²SCAN+rVV10": -0.42, "rev-vdW-DF2": -0.33, "vdW-DF2": -0.39}, {"member": "Mo(CO)6", "note": "1.1 per nm²; no bond to the surface; its class is unchecked against measurements", "r²SCAN+rVV10": -0.45, "rev-vdW-DF2": -0.37, "vdW-DF2": -0.42}, {"member": "W(CO)6", "note": "1.1 per nm²; no bond to the surface; its class is unchecked against measurements", "r²SCAN+rVV10": -0.47, "rev-vdW-DF2": -0.38, "vdW-DF2": -0.43}], "agreement": {"margin": 0.05, "all methods": {"on_each_member's_sign": {"agree": 3, "disagree": 0}, "on_each_pair's_order": {"agree": 0, "disagree": 0, "too_close_to_tell": 3}}, "rev-vdW-DF2 against r²SCAN+rVV10": {"on_each_member's_sign": {"agree": 3, "disagree": 0}, "on_each_pair's_order": {"agree": 0, "disagree": 0, "too_close_to_tell": 3}, "mean_difference": 0.0867, "mean_absolute_difference_as_percent_of_the_mean_size": 19.4, "mean_absolute_difference_in_changes_between_members_as_percent_of_their_mean_size": null}, "vdW-DF2 against r²SCAN+rVV10": {"on_each_member's_sign": {"agree": 3, "disagree": 0}, "on_each_pair's_order": {"agree": 0, "disagree": 0, "too_close_to_tell": 3}, "mean_difference": 0.0333, "mean_absolute_difference_as_percent_of_the_mean_size": 7.5, "mean_absolute_difference_in_changes_between_members_as_percent_of_their_mean_size": null}}}]}